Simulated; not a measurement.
{"formula": "Ca3YV4O12", "space_group": "Pm", "property": "magnetic ground state among collinear orders", "method": {"name": "r²SCAN", "program": "dft", "known_error": "On oxides and halides that come out as metals without a U in our tests, it told rightly whether a magnet has a net moment or is an antiferromagnet in 25 of 44, and gave moments to 32 of 38 that have no magnetic order. Its competing phases and elements may have used any of our builds. Put on one zero, their energies agreed within 0.13 meV per atom in nine of ten, but about one magnetic run in fifty ended in another state."}, "notes": ["The moments are spins alone, and a site's is that within a sphere whose radius is about 0.4 of its atom's shortest bond.", "A label such as V1 counts that element's sites, in the structure's order.", "Plain r²SCAN's moments in the antiferromagnetic metals that we tested were about right where the measured ones are large, but 1 to 2 μB too high where those are about 2 μB or less. Plain r²SCAN also gives moments, small or large, to many metals that have no magnetic order.", "Without a U, r²SCAN can turn an insulating oxide or halide with moments into a metal."], "caution": "Some of these results are doubtful; see the notes after them.", "structure": {"cell": {"a": 5.279, "b": 7.624, "c": 5.362, "beta": 90.19}, "sites": [["Ca", "1a", 0, 0, 0], ["Ca", "1a", 0.4866, 0, 0.4969], ["Ca", "1b", 0.504, 0.5, 0.5832], ["Y", "1b", 0.9832, 0.5, 0.0926], ["V", "2c", 0.4911, 0.2474, 0.0375], ["V", "2c", 0.9969, 0.2475, 0.5406], ["O", "1a", 0.568, 0, 0.0605], ["O", "1a", 0.9189, 0, 0.5615], ["O", "1b", 0.0705, 0.5, 0.5138], ["O", "1b", 0.4044, 0.5, 0.0211], ["O", "2c", 0.1965, 0.2155, 0.2538], ["O", "2c", 0.2934, 0.2124, 0.7549], ["O", "2c", 0.7025, 0.2931, 0.3195], ["O", "2c", 0.797, 0.2944, 0.8298]], "relaxed_in": "r²SCAN", "starting_structure": "a guess, made by putting other elements into another crystal's structure, and relaxing or resizing it with learned potentials"}, "values": {"magnetic_order": "antiferromagnetic", "kind_of_order_is_decided_in_this_method": true, "net_moment_μB_per_formula_unit": 0.0, "site_moments_μB": {"V1": [0.89, -0.89], "V2": [0.93, -0.93], "O5": [0.03, -0.03], "O6": [0.04, -0.04]}, "list_of_orders": [{"order": "spins opposed in none of the V2–V2 pairs at 3.72 Å, none of the V1–V1 pairs at 3.72 Å, none of the V1–V2 pairs at 3.73 Å, all of the V1–V1 pairs at 3.80 Å and none of the V1–V2 pairs at 3.82 Å", "energy_meV_per_magnetic_atom": -0.8}, {"order": "parallel spins", "energy_meV_per_magnetic_atom": 0}, {"order": "the ground state's order (spins opposed in all of the V2–V2 pairs at 3.72 Å, all of the V1–V1 pairs at 3.72 Å, none of the V1–V2 pairs at 3.73 Å, all of the V1–V1 pairs at 3.80 Å and none of the V1–V2 pairs at 3.82 Å)", "energy_meV_per_magnetic_atom": 4.1}, {"order": "spins opposed in all of the V2–V2 pairs at 3.72 Å, all of the V1–V1 pairs at 3.72 Å, all of the V1–V2 pairs at 3.73 Å, all of the V1–V1 pairs at 3.80 Å and all of the V1–V2 pairs at 3.82 Å", "energy_meV_per_magnetic_atom": 75}]}, "ground_state": {"method": "r²SCAN", "program": "dft", "energy_above_hull_meV_per_atom": 0}, "notes_on_the_results": {"notes": ["By their coarse meshes of k-points, the list's energies can be several meV off.", "Spins are parallel out to 3.72 Å, and opposed in all of the V1–V1 pairs at 3.77 Å and in all of the V2–V2 pairs at 3.77 Å. The spins form alternating (010) layers, 3.9 Å apart. The pairs that O bridges at over 140° are V–O–V at 3.72 Å (155°), all parallel; V–O–V at 3.77 Å (150 to 156°), 1/4 opposed; and V–O–V at 3.85 Å (153 to 156°), all opposed.", "This is the lowest state found from 35 collinear starts. The list's distances and energies, per V, are from rougher runs with fewer k-points, on the structure relaxed from parallel spins. With the two compared states relaxed and with the full k-points, this state lies 23 meV per V below parallel spins. The order that is lowest in the list has no final run to set against this one, so the pattern of the opposed spins is in doubt. The list leaves out further states, from +7.1 up.", "This order ends lower than in the list, after a relaxation that strains the crystal by up to 1.3% and shifts atoms by up to 0.05 Å."]}}